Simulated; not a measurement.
{"formula": "Ra3Nb2S7", "space_group": "I4/mmm", "property": "plasma frequency and Fermi velocity", "method": {"name": "r²SCAN+rVV10", "program": "The DFT code and BoltzTraP2 26.3.1", "known_error": "In our tests on 28 metals, its plasma frequencies missed the measured ones by 13% in the median and were mostly too high, most of all in the magnets Fe and FeSn, at 1.7 and 2.6 times the measured."}, "notes": ["BoltzTraP2 interpolated the bands from 198 irreducible k-points. The sums over the Fermi surface are at 300 K, without spin–orbit coupling. The plasma frequency is Drude's, unscreened. All electrons are taken to have one mean free path λ, which isn't calculated. Correlations that make electrons heavier are left out.", "The remaining notes are on the crystal's structure and ground state.", "Nearly all the compounds of Ra from which the hull is built are copies of like elements' compounds, so a missing competing phase is likelier than usual."], "structure": {"cell": {"a": 4.86, "c": 25.89}, "sites": [["Ra", "2a", 0, 0, 0], ["Ra", "4e", 0, 0, 0.1832], ["Nb", "4e", 0, 0, 0.4056], ["S", "2b", 0, 0, 0.5], ["S", "4e", 0, 0, 0.3068], ["S", "8g", 0, 0.5, 0.0946]], "relaxed_in": "r²SCAN+rVV10", "starting_structure": "a guess, made by putting other elements into another crystal's structure, with its cell estimated from like compounds, by learned potentials and a fit to DFT's volumes"}, "values": {"plasma_frequency_eV": 2.94, "rms_fermi_velocity_1e5_m_per_s": 6.16, "resistivity_times_mean_free_path_1e-16_ohm_m2": 35.6, "lowest_plasma_frequency_eV": 0.28, "highest_plasma_frequency_eV": 3.59, "resistivity_times_mean_free_path_along_best_axis_1e-16_ohm_m2": 23.8, "resistivity_times_mean_free_path_along_worst_axis_1e-16_ohm_m2": null}, "ground_state": {"method": "r²SCAN+rVV10", "program": "dft", "energy_above_hull_meV_per_atom": 18, "magnetic_order": "none"}, "notes_on_the_results": {"notes": ["The plasma frequency is 3.59 eV in the ab plane and 0.28 along c, with a root mean square of 2.94. On their own k-mesh, these sums have 0.22 states per eV and atom at the Fermi level.", "The resistivity times λ is 23.8 × 10⁻¹⁶ Ω m² in the ab plane and 3400 along c, with a harmonic mean of 35.6. A product of over 999 isn't given as a value, since it is only rough, and the k-mesh's noise can make it far too low."]}, "run_times": {"this_property": ["r²SCAN+rVV10 single point with band energies, 5 runs (12 atoms, 144 k-points): from 8 s (bands at 35 k-points) to 82 s (bands at 320 k-points) on 16 vCPUs, summing to 2.7 min.", "BoltzTraP2, band interpolation and Boltzmann transport, 3 runs (12 atoms, 4 bands): from 3 s (35 irreducible k-points) to 3 s (198 irreducible k-points) on 4 vCPUs (AMD EPYC), summing to 9 s.", "Together these used 44 vCPU-minutes."]}}